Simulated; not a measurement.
{"property": "ideal shear strength", "host": "CuI", "host_structure": "zinc-blende", "load": "shear on (1 1 1) along [-1 -1 2]", "series": ["Ideal strengths of zinc-blende CuI", "The ideal strength of zinc-blende crystals in shear on (1 1 1) along [-1 -1 2]"], "definition": "The crystal's (1 1 1) planes, whose normal is z, are sheared evenly towards [-1 -1 2], which is x, with its atoms and the other five stresses relaxed. The ideal strength is the first peak of the true stress against the engineering strain, along a path that keeps the cell's periodicity and the symmetry that the load leaves. It is an upper bound for a crystal with no defects, and real ones usually fail far below it.", "method": "r²SCAN, PBEsol and RPBE each relaxed the crystal and followed its own path, in VASP 6.6.1 (a patched build), in a cell of 2 atoms with 4,096 k-points and Gaussian smearing of 0.1 eV. All values are from plane waves to 600 eV and the PAW datasets Cu_GW and I. Stresses were corrected for the basis's Pulay stress. An optimiser of ours relaxed whatever the load's symmetry leaves free, until what was left should change the stress by about 1% or 0.02 GPa, though a point, even the peak, can be some 6% high where the crystal is about to give way. The highest point was then nudged, within that symmetry, and relaxed again more tightly. A fall of under 2% or 0.03 GPa isn't counted as a peak. The peak is the highest calculated point, so its strain can be off by half a step, and its stress can be about 2% low. HSE06 is a single point at r²SCAN's peak, on 125 k-points. Its stress is the slope of its energy along that path, with r²SCAN's change to the finer mesh added, so it only estimates its own peak. The runs had no spin. r²SCAN's path was tested near its highest stress, and further back if it was unstable there. The test took the phonons by finite displacements (Phonopy), at the 16 wavevectors of a supercell of 32 atoms with 64 k-points, and long waves in every direction from the elastic constants under that stress. It misses instabilities at other wavevectors, and any that has healed by that strain. Wavevectors are in the conventional cell's reciprocal vectors. Gaps are those on the k-mesh. There is no spin–orbit coupling, zero-point motion or temperature.", "known_errors": "On the cases calculated so far, the main method missed its check against published measurements, most of them taken from abstracts or at second hand: a crystal's lowest limit in shear differed from the stress at an indenter's first pop-in by 38% (1.9 GPa) at the median of 22 crystals, and was the higher in 12, and the order was right in 83% of the pairs whose measurements differ by over 30%. In a sample of cases, a finer k-mesh with less smearing moved most peaks by under 1%, but several metals' by up to 7%. Where a curve pauses, the mesh can also decide whether that pause counts as the first peak, and so change the value severalfold. Single points in a second code, our DFT code, on the same structures gave most peak stresses within 2%, and all over 1 GPa within 6%. Where PBEsol's peak was estimated in the same way as HSE06's, as a test, it missed that functional's own by 1% at the median, but by over 10% in a few cases.", "peak_stress_GPa": {"r2SCAN": 4.15, "PBEsol": 4.66, "RPBE": 2.64, "HSE06": 3.68}, "agreement": "The methods span 2.02 GPa, or 53% of their mean size.", "strain_at_the_peak_percent": {"r2SCAN": 29.8, "PBEsol": 32.7, "RPBE": 23.4}, "how_the_path_ends": {"r2SCAN, PBEsol and RPBE": "The stress passes through a smooth peak."}, "earlier_instability": "In r²SCAN no tested phonon or long wave is clearly unstable at a strain of 28.0%, where the stress is 97% of its highest.", "peak_stress_over_modulus_under_this_load_r2SCAN": 0.361, "unstrained_crystal": {"space_group": "F-43m (216)", "conventional_cell_to_which_the_indices_refer": {"r2SCAN": {"a_ang": 6.013}, "PBEsol": {"a_ang": 5.939}, "RPBE": {"a_ang": 6.19}}, "modulus_under_this_load_from_the_elastic_constants_r2SCAN_GPa": 11.5, "the_same_from_a_parabola_through_the_path's_first_three_points_r2SCAN_GPa": 12.3, "structure_r2SCAN": {"cell_ang": [[1.227, -2.126, 3.472], [1.227, 2.126, 3.472], [-2.455, 0.0, 3.472]], "atoms_ang": ["Cu 0.000 0.000 0.000", "I 0.000 0.000 2.604"]}}, "path_r2SCAN": {"columns": ["strain_percent", "stress_GPa", "energy_meV_per_atom", "volume_change_percent", "strain_along_z_percent", "the_Cu–I_bond_that_stretches_most_ang", "gap_eV"], "rows": ["0.0 | 0.0 | 0.0 | 0.0 | 0.0 | 2.604 | 1.68", "1.4 | 0.17 | 0.2 | 0.0 | 0.0 | 2.604 | 1.66", "3.5 | 0.42 | 1.2 | 0.0 | 0.0 | 2.606 | 1.65", "7.0 | 0.89 | 5.1 | -0.1 | 0.0 | 2.609 | 1.62", "10.5 | 1.39 | 11.8 | -0.2 | 0.1 | 2.616 | 1.59", "14.0 | 1.93 | 21.6 | -0.3 | 0.2 | 2.626 | 1.56", "17.5 | 2.5 | 34.7 | -0.4 | 0.3 | 2.641 | 1.52", "21.0 | 3.07 | 51.0 | -0.5 | 0.6 | 2.663 | 1.5", "24.5 | 3.6 | 70.8 | -0.5 | 1.0 | 2.694 | 1.46", "28.0 | 4.03 | 93.5 | -0.3 | 1.6 | 2.747 | 1.4", "29.8 | 4.15 | 105.7 | 0.0 | 2.0 | 2.788 | 1.33", "31.5 | 4.11 | 118.1 | 0.7 | 2.6 | 2.853 | 1.28"]}, "tests_of_stability_r2SCAN": {"columns": ["strain_percent", "lowest_phonon", "stiffness_of_the_softest_long_wave_GPa"], "rows": ["28.0 | 0.80 THz at q = (1, 0, 0) | 0.6"]}, "path_PBEsol_strain_percent_and_stress_GPa": "0.0 0.0; 1.4 0.18; 3.5 0.44; 7.0 0.93; 10.5 1.44; 14.0 2.0; 17.5 2.58; 21.0 3.17; 24.5 3.75; 28.0 4.27; 31.5 4.63; 32.7 4.66; 35.0 4.56", "path_RPBE_strain_percent_and_stress_GPa": "0.0 0.0; 1.4 0.15; 3.5 0.37; 7.0 0.77; 10.5 1.2; 14.0 1.63; 17.5 2.07; 21.0 2.47; 22.8 2.6; 23.4 2.64; 24.5 2.58", "at_the_highest_stress_r2SCAN": {"space_group": "Cm (8)", "stresses_xx_yy_zz_yz_xz_xy_GPa_tension_positive": [-0.01, -0.02, -0.01, 0.0, 4.15, 0.0], "bonds_in_the_cell_with_their_lengths_unstrained_and_here_ang": ["1 Cu–I: 2.60 to 2.79", "2 Cu–I: 2.60 to 2.62", "1 Cu–I: 2.60 to 2.58"], "structure": {"cell_ang": [[2.276, -2.058, 3.541], [2.276, 2.058, 3.541], [-1.454, 0.0, 3.541]], "atoms_ang": ["Cu -0.089 0.000 0.018", "I 0.863 0.000 2.638"]}}, "gaps_there_on_HSE06's_mesh_eV": {"HSE06": 2.36, "r2SCAN": 1.43}, "run_times": ["r²SCAN relaxation of the crystal, in VASP (2 atoms): 203 s on 16 vCPUs (AMD EPYC).", "r²SCAN relaxations along the path, in VASP, 4 runs (2 atoms): 560 to 1,564 s each on 16 vCPUs (AMD EPYC, Intel Xeon).", "HSE06 single point at the peak, in VASP (2 atoms): 215 s on 32 vCPUs (AMD EPYC).", "r²SCAN single point at the peak, in VASP (2 atoms): 20 s on 16 vCPUs (Intel Xeon).", "r²SCAN phonons and stiffness of the unstrained crystal, in VASP (32 atoms): 3,967 s on 32 vCPUs (AMD EPYC).", "r²SCAN phonons and stiffness of the strained crystal, in VASP (32 atoms): 9,640 s on 32 vCPUs (AMD EPYC).", "PBEsol relaxation of the crystal, in VASP (2 atoms): 26 s on 16 vCPUs (AMD EPYC).", "PBEsol relaxations along the path, in VASP, 2 runs (2 atoms): 581 to 1,309 s each on 16 vCPUs (AMD EPYC).", "RPBE relaxation of the crystal, in VASP (2 atoms): 40 s on 16 vCPUs (AMD EPYC).", "RPBE relaxations along the path, in VASP, 2 runs (2 atoms): 192 to 1,311 s each on 16 vCPUs (Intel Xeon)."]}